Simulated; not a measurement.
{"material": "amorphous Ge₂₅Sb₂₃S₅₂", "family": "chalcogenide glasses", "design": {"Ge": 25, "As": 0, "Sb": 23, "Si": 0, "Ga": 0, "chalcogens": {"S": 100}}, "nominal_atomic_percent": {"Ge": 25, "Sb": 23, "S": 52.0}, "method": "One small cell of this glass, which a learned potential quenched from the melt. r²SCAN-D3 in the DFT code relaxed the atoms without spin, in a cell whose volume the potential had set, and HSE06 was run on the result. A gap lies between a cell's highest filled and lowest empty levels at Γ. The gap without tail states leaves about four orbitals per hundred atoms out of each band. The formation energy is from the elements' crystals, with no correction. The quench is many orders of magnitude faster than any real melt's, and the glass has no hydrogen or pores, so a deposited film may be denser or lighter. This composition may crystallise or unmix when it is really melted. In tests r²SCAN-D3 lowered the potential's resting cells by 20 to 75 meV/atom, so the potential's structures are approximate.", "check_against_measurements": "None of these values has been checked against measurements.", "atoms_in_the_cell": {"Ge": 20, "S": 41, "Sb": 18}, "shows_crystalline_order": false, "formation_energy_ev_per_atom": -0.171, "r2scan_gap_ev": 0.79, "r2scan_gap_without_tail_states_ev": 1.654, "hse06_gap_ev": 1.143, "hse06_gap_without_tail_states_ev": 2.068, "relaxation": {"converged": true, "steps": 18, "energy_change_ev": -1.72, "largest_force_left_ev_per_angstrom": 0.05}, "structure_from_the_learned_potential": {"cubic_cell_side_angstrom": 12.929, "positions_angstrom": {"Ge": [[3.578, 3.97, 4.708], [1.327, 3.658, 7.625], [0.32, 10.632, 1.694], [4.336, 2.636, 9.932], [10.661, 7.406, 3.836], [8.167, 5.87, 4.868], [3.356, 12.609, 4.154], [6.192, 8.605, 12.506], [6.881, 2.728, 7.476], [2.392, 11.696, 8.866], [8.403, 2.159, 0.074], [5.83, 0.591, 3.666], [4.983, 12.507, 7.446], [10.153, 10.172, 6.119], [10.474, 1.94, 2.994], [12.484, 10.19, 7.02], [5.91, 5.604, 9.681], [9.597, 9.093, 11.717], [7.027, 2.408, 2.238], [9.403, 4.145, 10.198]], "S": [[12.02, 3.55, 3.27], [8.949, 6.538, 2.719], [8.619, 2.836, 3.831], [6.195, 10.622, 11.522], [11.473, 7.996, 12.256], [10.394, 1.321, 0.861], [12.54, 6.928, 2.746], [7.545, 12.004, 3.825], [9.664, 2.026, 9.483], [2.575, 4.822, 2.7], [12.857, 8.15, 7.953], [5.631, 1.352, 5.89], [3.07, 9.552, 9.085], [4.312, 7.524, 12.141], [0.654, 4.803, 12.884], [6.103, 1.077, 9.145], [10.519, 9.615, 3.951], [4.118, 9.629, 4.479], [3.913, 2.115, 0.837], [11.041, 0.127, 4.15], [10.329, 6.333, 5.763], [11.313, 5.248, 9.941], [6.915, 11.157, 7.454], [4.942, 4.036, 8.046], [5.919, 3.806, 11.246], [8.093, 5.248, 8.789], [2.308, 1.899, 4.238], [6.476, 9.247, 1.737], [2.351, 1.646, 7.601], [6.198, 4.512, 2.201], [7.992, 7.501, 11.764], [9.495, 10.559, 0.462], [1.078, 10.727, 5.436], [12.835, 11.946, 8.469], [1.748, 4.632, 9.588], [2.044, 12.213, 2.136], [9.686, 10.168, 9.76], [7.198, 8.225, 5.102], [12.176, 2.858, 7.333], [1.798, 4.993, 5.915], [8.928, 4.283, 12.388]], "Sb": [[2.294, 8.753, 0.531], [1.929, 8.572, 4.718], [6.518, 8.733, 7.51], [4.345, 4.529, 0.616], [8.168, 0.556, 10.729], [0.29, 0.792, 6.485], [9.056, 12.656, 5.673], [9.388, 8.346, 8.068], [3.612, 11.34, 0.321], [5.272, 7.674, 3.552], [11.515, 5.125, 1.364], [2.121, 12.875, 11.339], [7.257, 11.529, 0.71], [1.706, 2.581, 1.901], [12.616, 11.609, 12.128], [12.832, 3.578, 10.867], [0.505, 9.001, 11.146], [2.308, 7.706, 7.527]]}}, "structure_relaxed_by_dft": {"cubic_cell_side_angstrom": 12.929, "positions_angstrom": {"Ge": [[3.805, 4.587, 4.845], [1.439, 3.809, 7.623], [0.414, 10.588, 1.491], [4.27, 2.607, 9.981], [10.735, 7.222, 3.872], [8.321, 5.512, 4.836], [3.327, 12.496, 4.102], [5.995, 8.765, 12.289], [6.961, 2.709, 7.565], [2.272, 11.98, 8.84], [8.339, 2.156, 0.024], [5.825, 0.392, 3.562], [5.147, 12.376, 7.246], [10.169, 10.111, 6.047], [10.578, 1.814, 2.838], [12.415, 10.467, 7.048], [5.892, 5.521, 9.66], [9.461, 9.248, 11.644], [7.023, 2.284, 2.239], [9.449, 4.128, 10.273]], "S": [[12.091, 3.399, 3.272], [9.057, 6.338, 2.73], [8.706, 2.575, 3.768], [5.916, 10.808, 11.346], [11.177, 8.076, 12.489], [10.426, 1.423, 0.648], [12.621, 6.796, 2.75], [7.54, 11.783, 3.62], [9.808, 1.986, 9.617], [2.603, 4.819, 2.742], [12.745, 8.459, 8.03], [5.747, 1.188, 5.755], [2.759, 9.844, 9.556], [4.145, 7.646, 11.891], [0.801, 4.848, 12.921], [6.195, 0.996, 9.24], [10.773, 9.433, 3.99], [4.101, 9.342, 4.555], [4.021, 2.157, 0.71], [11.153, 12.882, 3.897], [10.371, 6.223, 5.813], [11.339, 5.255, 10.04], [7.067, 11.103, 7.084], [4.965, 3.951, 8.022], [5.775, 3.825, 11.298], [8.112, 5.082, 8.788], [2.619, 1.779, 4.293], [6.261, 9.294, 1.514], [2.439, 1.798, 7.576], [6.365, 4.451, 2.229], [7.819, 7.675, 11.605], [9.288, 10.986, 0.119], [1.206, 10.925, 5.671], [12.637, 12.271, 8.462], [1.831, 4.686, 9.679], [1.962, 12.32, 2.058], [9.608, 10.188, 9.624], [7.051, 7.794, 5.063], [12.252, 3.075, 7.425], [1.85, 5.297, 6.053], [8.783, 4.301, 12.379]], "Sb": [[2.569, 8.701, 0.721], [1.914, 8.583, 5.268], [6.552, 8.72, 7.341], [4.416, 4.567, 0.712], [8.263, 0.483, 10.696], [0.341, 1.016, 6.532], [9.101, 12.551, 5.374], [9.395, 8.288, 7.958], [3.565, 11.493, 0.257], [4.943, 7.122, 3.839], [11.592, 5.028, 1.403], [1.892, 0.055, 11.4], [6.903, 11.51, 0.675], [1.873, 2.483, 2.036], [12.483, 11.548, 12.021], [0.005, 3.6, 10.946], [0.438, 8.858, 11.476], [2.225, 7.942, 8.105]]}}, "run_times": ["a learned potential's quench at 0.5 K/ps in LAMMPS, 4 melts to a run, 4 runs (400 atoms): 5,511 to 5,927 s each on 4 vCPUs (Intel Xeon).", "a learned potential's quench of 6 small cells in LAMMPS (79 atoms): 207 s on 4 vCPUs (Intel Xeon).", "r²SCAN-D3 relaxation, 6 runs (77 to 79 atoms): 144 to 258 s each on 16 vCPUs (AMD EPYC, Intel Xeon).", "r²SCAN-D3 single point, 6 runs (77 to 79 atoms): 7 to 22 s each on 16 vCPUs (AMD EPYC, Intel Xeon).", "HSE06 single point, 6 runs (77 to 79 atoms): 18 to 58 s each on 16 vCPUs (AMD EPYC, Intel Xeon)."]}